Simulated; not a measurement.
{"series": "Adsorption of H2S and the thiols, RSH, on α-cristobalite SiO₂(101) with 2.4 OSiMe₃ and 2.4 OH per nm²", "what_changes": "the group R", "about": "These values are gathered from the members' own records, and the series may have further members that aren't given here. A pair of members is compared in the methods that have both. The methods disagree on it if two put it in opposite orders, each by more than any stated margin, and it's otherwise too close to tell if one is within that margin. Signs are counted likewise. A percentage is null where the mean size is within the margin. Agreement between methods doesn't show that they're right.", "quantities": [{"quantity": "adsorption energy, in eV", "methods_and_checks": ["Plane-wave PAW DFT, with one adsorbate in a periodic slab's cell. A learned potential proposed the poses, r²SCAN+rVV10 relaxed the best, and the other functionals took its lowest structure, which they relaxed again on metals and left as it was elsewhere, so another form may be lower in them. Each value is for the lowest structure found in which the adsorbate stays whole, counted from the clean slab and the free adsorbate, and is negative for binding. A member that reacted in every start, or in effect in its lowest structure, is missing. Reactions weren't searched for and no barrier was calculated, so a member with no remark on a lower product may be only metastable too. Members can also differ in their cell, as each one's coverage shows, and unlike surfaces in their slab's thickness and in how fully they're ended."], "members": [{"member": "H2S", "note": "0.6 per nm²; hydrogen-bonded, reaching below the outermost atoms; its class is unchecked against measurements", "r²SCAN+rVV10": -0.48, "rev-vdW-DF2": -0.45, "RPBE-D3": -0.43, "HSE06-D3": -0.52, "ωB97M-V": -0.46}, {"member": "MeSH", "note": "0.6 per nm²; hydrogen-bonded, reaching below the outermost atoms; its class is unchecked against measurements; its own record has a doubt", "r²SCAN+rVV10": -0.51, "rev-vdW-DF2": -0.46, "RPBE-D3": -0.45, "HSE06-D3": -0.52, "ωB97M-V": -0.53}, {"member": "EtSH", "note": "0.6 per nm²; hydrogen-bonded, reaching below the outermost atoms; its class is unchecked against measurements", "r²SCAN+rVV10": -0.53, "rev-vdW-DF2": -0.47, "RPBE-D3": -0.46, "HSE06-D3": -0.57, "ωB97M-V": -0.55}, {"member": "BuSH", "note": "0.6 per nm²; hydrogen-bonded, reaching below the outermost atoms; its class is unchecked against measurements; its own record has a doubt", "r²SCAN+rVV10": -0.59, "rev-vdW-DF2": -0.54, "RPBE-D3": -0.55, "HSE06-D3": -0.63, "ωB97M-V": -0.64}, {"member": "HexSH", "note": "0.6 per nm²; hydrogen-bonded, reaching below the outermost atoms; its class is unchecked against measurements", "r²SCAN+rVV10": -0.63, "rev-vdW-DF2": -0.57, "RPBE-D3": -0.59, "HSE06-D3": -0.68, "ωB97M-V": -0.69}, {"member": "PhSH", "note": "0.6 per nm²; hydrogen-bonded, reaching below the outermost atoms; its class is unchecked against measurements; its own record has a doubt", "r²SCAN+rVV10": -0.67, "rev-vdW-DF2": -0.61, "RPBE-D3": -0.59, "HSE06-D3": -0.75, "ωB97M-V": -0.73}], "agreement": {"margin": 0.05, "all methods": {"on_each_member's_sign": {"agree": 6, "disagree": 0}, "on_each_pair's_order": {"agree": 9, "disagree": 0, "too_close_to_tell": 6}}, "rev-vdW-DF2 against r²SCAN+rVV10": {"on_each_member's_sign": {"agree": 6, "disagree": 0}, "on_each_pair's_order": {"agree": 10, "disagree": 0, "too_close_to_tell": 5}, "mean_difference": 0.0517, "mean_absolute_difference_as_percent_of_the_mean_size": 9.1, "mean_absolute_difference_in_changes_between_members_as_percent_of_their_mean_size": 13.9}, "RPBE-D3 against r²SCAN+rVV10": {"on_each_member's_sign": {"agree": 6, "disagree": 0}, "on_each_pair's_order": {"agree": 9, "disagree": 0, "too_close_to_tell": 6}, "mean_difference": 0.0567, "mean_absolute_difference_as_percent_of_the_mean_size": 10.0, "mean_absolute_difference_in_changes_between_members_as_percent_of_their_mean_size": 21.9}, "HSE06-D3 against r²SCAN+rVV10": {"on_each_member's_sign": {"agree": 6, "disagree": 0}, "on_each_pair's_order": {"agree": 10, "disagree": 0, "too_close_to_tell": 5}, "mean_difference": -0.0433, "mean_absolute_difference_as_percent_of_the_mean_size": 7.6, "mean_absolute_difference_in_changes_between_members_as_percent_of_their_mean_size": 27.7}, "ωB97M-V against r²SCAN+rVV10": {"on_each_member's_sign": {"agree": 6, "disagree": 0}, "on_each_pair's_order": {"agree": 10, "disagree": 0, "too_close_to_tell": 5}, "mean_difference": -0.0317, "mean_absolute_difference_as_percent_of_the_mean_size": 6.7, "mean_absolute_difference_in_changes_between_members_as_percent_of_their_mean_size": 40.1}}}]}